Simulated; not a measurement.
{"formula": "AgOsF6", "space_group": "R-3", "property": "magnetic ground state among collinear orders", "method": {"name": "r²SCAN", "program": "dft", "known_error": "On insulators without a U in our tests, it told rightly whether a magnet has a net moment or is an antiferromagnet in 124 of 135, missed measured ordered moments by 0.4 μB on average, and gave an order to 9 of 22 that really have none. Its competing phases and elements may have used any of our builds. Put on one zero, their energies agreed within 0.13 meV per atom in nine of ten, but about one magnetic run in fifty ended in another state."}, "notes": ["The moments are spins alone, and a site's is that within a sphere whose radius is about 0.4 of its atom's shortest bond. That holds only a third to three quarters of a 4d or 5d ion's spin.", "The values with spin–orbit coupling rest on a further run, with no atom moved and the spins started along c. All the others leave it out.", "With spin–orbit coupling a gap in r²SCAN is usually too narrow, so it needn't be nearer the real one than the gap without.", "The magnetic orders were compared without spin–orbit coupling, which is strong on Os, and can change which is lowest.", "The nearest spins form triangles, whose three spins can't all be opposed. So a non-collinear order, which this search leaves out, may be lower."], "caution": "Some of these results are doubtful; see the notes after them.", "structure": {"cell": {"a": 5.224, "c": 15.421}, "sites": [["Ag", "3a", 0, 0, 0], ["Os", "3b", 0, 0, 0.5], ["F", "18f", 0.0201, 0.3037, 0.4284]], "relaxed_in": "r²SCAN", "starting_structure": "a guess, made by putting other elements into another crystal's structure, and relaxing or resizing it with learned potentials"}, "values": {"magnetic_order": "antiferromagnetic", "kind_of_order_is_decided_in_this_method": true, "net_moment_μB_per_formula_unit": 0.0, "site_moments_μB": {"Os": [1.4, -1.4], "F": [0.11, -0.11]}, "with_spin_orbit": {"sizes_of_spin_moments_μB": {"Os": 1.35}}, "without_it_on_the_same_k_points": {"sizes_of_spin_moments_μB": {"Os": 1.4}}, "list_of_orders": [{"order": "the ground state's order (spins opposed in 2/3 of the Os–Os pairs at 5.22 Å and 2/3 at 5.96 Å)", "energy_meV_per_magnetic_atom": -2.3}, {"order": "spins opposed in 2/3 of the Os–Os pairs at 5.22 Å and 1/3 at 5.96 Å", "energy_meV_per_magnetic_atom": -2.3}, {"order": "spins opposed in none of the Os–Os pairs at 5.22 Å and all at 5.96 Å", "energy_meV_per_magnetic_atom": -1.9}, {"order": "parallel spins", "energy_meV_per_magnetic_atom": 0}]}, "ground_state": {"method": "r²SCAN", "program": "dft", "energy_above_hull_meV_per_atom": 0}, "notes_on_the_results": {"notes": ["By their coarse meshes of k-points, the list's energies can be several meV off.", "The crystal's relaxation began in space group P-1 with 8 atoms in the primitive cell, and ended within 0.03 Å of the higher symmetry of space group R-3.", "Spins are opposed in 2/3 of the Os–Os pairs at 5.22 Å and in 2/3 at 5.96 Å. The spins form alternating (1 −1 2) layers, 3.9 Å apart.", "This is the lowest state found from five collinear starts. The list's distances and energies, per Os, are from rougher runs with fewer k-points, on the structure relaxed from parallel spins. With the two compared states relaxed and with the full k-points, this state lies 2.3 meV per Os below parallel spins. The list leaves out the state without moments, which lies at +1461.", "Without a U, the gap in r²SCAN of a compound with moments on an open d shell can be several times too narrow."]}}